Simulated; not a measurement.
{"material": "P-4m2 InGaSb₂(112) [zincblende (110)] on Fm-3m HfO₂(110)", "family": "junctions of semiconductors and insulators", "design": {"substrate": "HfO2 Fm-3m", "film": "InGaSb2", "fit": 1}, "method": "One abrupt interface between two stoichiometric slabs in vacuum, at 0 K, with the film strained to the substrate. Indices are on the axes of each space group's standard setting. Each crystal was relaxed beforehand in r²SCAN+rVV10 in VASP. The learned potential PET-MAD ranked its faces and endings, and with D3 chose the arrangement, and but for magnetic metals and some other magnets set the film's thinning and inner displacements and each slab's far face, which DFT holds as they are. r²SCAN+rVV10 in our DFT code (PAW, 480 eV, dipole correction) relaxed up to 6 Å on each side of the interface, and the same atoms of each slab alone, for up to three pairs of endings. The values are those of the pair with the highest work of separation less the cost of its two cuts, which is the potential's less what the bare slabs gain in DFT. Band edges are those of the unstrained bulk crystals in HSE06, plus any spin–orbit shift from r²SCAN in VASP, lined up by the atoms' potentials in each slab's middle, and followed to the interface along any field there.", "check_against_measurements": {"summary": "The valence offsets were compared with published measurements on 103 pairs, whatever face was measured, and the conduction offsets on 40, many of them derived from measured gaps. They were 0.91 and 0.93 eV off (root mean square). Half of the valence offsets were within 0.38 eV, but 19 missed by over 1 eV, and the worst by 3.9 eV. Sorted afterwards, those with a face that is said to be made neutral by a partly filled plane, or with a warning of a field, did no better than predicting no change, and those with a gap of over 6 eV were about 1.2 eV off. The work and the dipole are unchecked. About a fifth of the library was added after this comparison: most of its magnets, ordered alloys and semimetals, every crystal of over 24 atoms, and those with Pr, Nd or a noble gas.", "properties": {"valence offset": {"bar": "missed, with a mean error in a change of 0.92 eV, against a bar of 0.35 and 1.76 for predicting no change", "least_change_taken_as_resolved": "0.95 eV"}, "conduction offset": {"bar": "missed, with a mean error in a change of 0.70 eV, against a bar of 0.35 and 1.42 for predicting no change", "least_change_taken_as_resolved": "0.95 eV"}}}, "known_limit": "Our DFT code often warns that a k-mesh, which is shifted off Γ, lacks the crystal's symmetry. For 107 bulk crystals with that warning, the HSE06 gaps were within 0.1 eV of VASP's. Its effect on the slabs is untested.", "warnings": ["InGaSb₂ is a small ordered cell, which stands for a crystal whose mixed atoms are usually disordered. Its gap and band edges may differ from a random one's by a few tenths of an eV.", "Nothing tests how far the two crystals would react in time, or whether this interface could be grown. Other faces, endings or oxygen contents can give very different values."], "caution": "Some of these results are doubtful; see the notes after them.", "substrate": {"formula": "HfO2", "space_group": "Fm-3m", "lattice_lengths_A": [5.038, 5.038, 5.038], "face": "(110)", "cells_in_the_ending": 1, "outer_planes_before_relaxing": "HfO₂, HfO₂ at 1.8 Å", "on_the_relaxed_bare_face": "each element's outermost atom lies at a depth of 0.0 Å for O and 0.3 Å for Hf", "hse06_gap_eV": 5.43, "r2scan_rvv10_gap_without_spin_orbit_coupling_eV": 4.29, "spin_orbit_coupling_included": true, "bare_ionisation_energy_eV": 6.61, "bare_electron_affinity_eV": 1.18}, "film": {"formula": "InGaSb2", "space_group": "P-4m2", "lattice_lengths_A": [4.445, 4.445, 6.388], "face": "(112)", "cells_in_the_ending": 1, "outer_planes_before_relaxing": "InGaSb₂, InGaSb₂ at 2.3 Å", "on_the_relaxed_bare_face": "each element's outermost atom lies at a depth of 0.0 Å for Sb, 0.9 Å for In and 1.0 Å for Ga", "note": "The lattice lengths are the unstrained crystal's, and the bare levels the strained film's.", "hse06_gap_eV": 0.11, "r2scan_rvv10_gap_without_spin_orbit_coupling_eV": 0.06, "spin_orbit_coupling_included": true, "bare_ionisation_energy_eV": 4.42, "bare_electron_affinity_eV": 4.31}, "fit": "1 cell of InGaSb₂(112) on 3 of HfO₂(110), with [1-10] along [1-1-2], in 53.8 Å² and 139 atoms; the film is strained by −1.8% and −2.6% in the plane and +1.6% along its normal", "values": {"valence_offset_eV": 3.9, "conduction_offset_eV": -1.42, "work_of_separation_J_per_m2": 0.92, "shortest_distance_across_A": 1.84, "interface_dipole_eV": 1.71, "alignment": "straddling (type I), with the lower conduction edge in InGaSb₂ and the higher valence edge in InGaSb₂"}, "standard_errors": {}, "definitions": {"valence_offset_eV": "The film's valence edge less the substrate's.", "conduction_offset_eV": "The film's conduction edge less the substrate's.", "work_of_separation_J_per_m2": "The energy to part the interface into two relaxed slabs, with the film still strained.", "shortest_distance_across_A": "The shortest distance between an atom of the substrate and one of the film.", "interface_dipole_eV": "How far joining raises the film's levels against the substrate's, from where a common vacuum level puts them."}, "search": ["the learned potential PET-MAD, with D3's dispersion, relaxed 32 placings, and has a work of separation of 0.99 J/m² for this one", "HfO₂ ends, before relaxing and in one cell of its face, in HfO₂, HfO₂ at 1.8 Å", "InGaSb₂ ends, before relaxing and in one cell of its face, in InGaSb₂, InGaSb₂ at 2.3 Å", "InGaSb₂'s indices are on its ordered cell's axes, and its (112) is the (110) face of its parent zincblende"], "other_endings": [], "bonding": "shortest distance across 1.84 Å (Ga–O, the film's atom first); contacts within 1.17 times their covalent radii and 0.7 Å of both atoms' shortest: Ga–O 1.9 per nm² at 1.84 Å, Sb–Hf 1.9 per nm² at 2.94 Å", "structure": {"cell_A": [[3.562, 5.038, 0.0], [-7.125, 5.038, 0.0], [0.0, 0.0, 56.0]], "symbols": "Hf O O Hf O O Hf O O Hf O O Hf O O Hf O O Hf O O Hf O O Hf O O Hf O O Hf O O Hf O O Hf O O Hf O O Hf O O Hf O O Hf O O Hf O O Hf O O Hf O O Hf O O Hf O O Hf O O Hf O O Hf O O Hf O O Hf O O Hf O O Hf O O Hf O O Hf O O Hf O O Hf O O Sb In Ga Sb Sb In Ga Sb Sb In Ga Sb Sb In Ga Sb Sb In Ga Sb Sb In Ga Sb Sb In Ga Sb Sb In Ga Sb Sb In Ga Sb Sb In Ga Sb", "substrate_atoms": 99, "positions_from_the_learned_potential_A": [[0.0, 5.03, 7.51], [-1.78, 6.25, 7.25], [-5.34, 3.82, 7.25], [-1.78, 7.55, 8.91], [-3.56, 3.76, 9.08], [-3.56, 6.3, 9.08], [-3.56, 5.04, 10.93], [-1.78, 6.3, 10.86], [-5.34, 3.78, 10.86], [-1.78, 7.56, 12.64], [-3.56, 8.82, 12.64], [-0.0, 6.3, 12.64], [-3.56, 5.04, 14.42], [-1.78, 6.3, 14.42], [-1.78, 8.82, 14.42], [-1.78, 7.56, 16.21], [-3.56, 8.82, 16.21], [-3.56, 6.3, 16.21], [-3.56, 5.04, 17.99], [-1.78, 6.3, 17.99], [-1.78, 8.82, 17.99], [-1.78, 7.56, 19.77], [-3.56, 8.82, 19.77], [-3.56, 6.3, 19.77], [-3.51, 5.03, 21.5], [-1.83, 6.39, 21.51], [-5.4, 3.89, 21.6], [-1.79, 7.59, 23.24], [-3.72, 8.74, 23.34], [-3.37, 6.18, 23.58], [-3.75, 4.78, 25.04], [-0.37, 5.94, 26.75], [-1.85, 8.63, 25.07], [-3.56, 5.03, 7.51], [-5.34, 6.25, 7.25], [1.78, 3.82, 7.25], [-5.34, 7.55, 8.91], [-3.56, 8.8, 9.08], [0.0, 1.26, 9.08], [3.56, 5.04, 10.93], [-5.34, 6.3, 10.86], [1.78, 3.78, 10.86], [1.78, 2.52, 12.64], [0.0, 3.78, 12.64], [-3.56, 6.3, 12.64], [-0.0, 0.0, 14.42], [-5.34, 6.3, 14.42], [1.78, 3.78, 14.42], [1.78, 2.52, 16.21], [-0.0, 3.78, 16.21], [-0.0, 1.26, 16.21], [0.0, 0.0, 17.99], [-5.34, 6.3, 17.99], [1.78, 3.78, 17.99], [1.78, 2.52, 19.77], [0.0, 3.78, 19.77], [-0.0, 1.26, 19.77], [3.44, 5.02, 21.48], [-5.14, 6.42, 21.63], [1.74, 3.91, 21.48], [-5.29, 7.35, 23.42], [0.24, 3.61, 23.54], [0.07, 1.15, 23.2], [-3.57, 10.04, 24.92], [-5.42, 6.17, 25.11], [2.03, 3.9, 25.79], [-3.56, 10.07, 7.51], [1.78, 6.25, 7.25], [-1.78, 3.82, 7.25], [-1.78, 2.52, 8.91], [0.0, 3.76, 9.08], [0.0, 6.3, 9.08], [-0.0, 5.04, 10.93], [-1.78, 1.26, 10.86], [-1.78, 3.78, 10.86], [-1.78, 2.52, 12.64], [-3.56, 3.78, 12.64], [-0.0, 1.26, 12.64], [0.0, 5.04, 14.42], [-1.78, 1.26, 14.42], [-1.78, 3.78, 14.42], [-1.78, 2.52, 16.21], [-3.56, 3.78, 16.21], [0.0, 6.3, 16.21], [-0.0, 5.04, 17.99], [-1.78, 1.26, 17.99], [-1.78, 3.78, 17.99], [-1.78, 2.52, 19.77], [-3.56, 3.78, 19.77], [0.0, 6.3, 19.77], [0.02, 5.1, 21.53], [-1.88, 1.4, 21.66], [-1.68, 3.9, 21.63], [-1.63, 2.66, 23.46], [-3.55, 3.61, 23.26], [-0.36, 6.12, 23.53], [0.22, 5.03, 25.19], [-1.69, 1.22, 24.9], [-1.8, 4.11, 25.02], [2.89, 4.17, 48.75], [-5.19, 3.84, 47.87], [-1.68, 1.35, 47.82], [-0.62, 6.39, 48.57], [-0.55, 3.01, 46.15], [-4.88, 8.09, 46.21], [-1.37, 5.52, 46.16], [-4.0, 5.44, 45.97], [-0.56, 6.74, 43.91], [-1.36, 1.71, 43.82], [-4.94, 4.21, 43.82], [-4.01, 9.18, 43.74], [-4.1, 5.46, 41.63], [-1.33, 5.47, 41.55], [-4.91, 7.97, 41.54], [-0.42, 2.86, 41.46], [-4.07, 9.22, 39.36], [-4.86, 4.19, 39.27], [-1.32, 1.65, 39.27], [-0.39, 6.62, 39.18], [-0.48, 2.9, 37.08], [-4.84, 7.95, 36.99], [-1.29, 5.41, 36.99], [-3.92, 5.34, 36.9], [-0.45, 6.66, 34.8], [-1.24, 1.63, 34.72], [-4.82, 4.13, 34.71], [-3.89, 9.1, 34.63], [-4.07, 5.35, 32.48], [-1.31, 5.4, 32.47], [-4.75, 7.9, 32.39], [-0.26, 2.83, 32.41], [-4.03, 9.14, 30.14], [-4.82, 4.12, 30.02], [-1.11, 1.6, 30.24], [-0.19, 6.6, 30.27], [-0.78, 2.56, 27.87], [1.97, 2.84, 27.75], [-1.08, 5.17, 28.27], [-3.66, 5.49, 27.9]], "relaxed_positions_A": [[0.0, 5.03, 7.51], [-1.78, 6.25, 7.25], [-5.34, 3.82, 7.25], [-1.78, 7.55, 8.91], [-3.56, 3.76, 9.08], [-3.56, 6.3, 9.08], [-3.56, 5.04, 10.93], [-1.78, 6.3, 10.86], [-5.34, 3.78, 10.86], [-1.78, 7.56, 12.64], [-3.56, 8.82, 12.64], [0.0, 6.3, 12.64], [-3.56, 5.04, 14.42], [-1.78, 6.3, 14.42], [-1.78, 8.82, 14.42], [-1.78, 7.56, 16.21], [-3.56, 8.82, 16.21], [-3.56, 6.3, 16.21], [-3.56, 5.04, 17.99], [-1.78, 6.3, 17.99], [-1.78, 8.82, 17.99], [-1.78, 7.56, 19.77], [-3.56, 8.82, 19.77], [-3.56, 6.3, 19.77], [-3.55, 5.08, 21.53], [-1.85, 6.45, 21.5], [-5.38, 3.96, 21.57], [-1.82, 7.59, 23.22], [-3.7, 8.7, 23.23], [-3.39, 6.15, 23.63], [-3.78, 4.69, 25.08], [-0.2, 5.68, 26.82], [-1.89, 8.54, 25.07], [-3.56, 5.03, 7.51], [-5.34, 6.25, 7.25], [1.78, 3.82, 7.25], [-5.34, 7.55, 8.91], [-3.56, 8.8, 9.08], [0.0, 1.26, 9.08], [3.56, 5.04, 10.93], [-5.34, 6.3, 10.86], [1.78, 3.78, 10.86], [1.78, 2.52, 12.64], [0.0, 3.78, 12.64], [-3.56, 6.3, 12.64], [0.0, 0.0, 14.42], [-5.34, 6.3, 14.42], [1.78, 3.78, 14.42], [1.78, 2.52, 16.21], [0.0, 3.78, 16.21], [0.0, 1.26, 16.21], [0.0, 0.0, 17.99], [-5.34, 6.3, 17.99], [1.78, 3.78, 17.99], [1.78, 2.52, 19.77], [0.0, 3.78, 19.77], [0.0, 1.26, 19.77], [3.46, 5.05, 21.5], [-5.12, 6.55, 21.65], [1.75, 4.05, 21.35], [-5.28, 7.35, 23.65], [0.19, 3.59, 23.33], [0.14, 1.11, 23.27], [-3.61, 9.97, 24.9], [-5.4, 6.03, 25.21], [1.9, 3.7, 25.33], [-3.56, 10.07, 7.51], [1.78, 6.25, 7.25], [-1.78, 3.82, 7.25], [-1.78, 2.52, 8.91], [0.0, 3.76, 9.08], [0.0, 6.3, 9.08], [-0.0, 5.04, 10.93], [-1.78, 1.26, 10.86], [-1.78, 3.78, 10.86], [-1.78, 2.52, 12.64], [-3.56, 3.78, 12.64], [0.0, 1.26, 12.64], [0.0, 5.04, 14.42], [-1.78, 1.26, 14.42], [-1.78, 3.78, 14.42], [-1.78, 2.52, 16.21], [-3.56, 3.78, 16.21], [0.0, 6.3, 16.21], [0.0, 5.04, 17.99], [-1.78, 1.26, 17.99], [-1.78, 3.78, 17.99], [-1.78, 2.52, 19.77], [-3.56, 3.78, 19.77], [0.0, 6.3, 19.77], [0.01, 5.08, 21.58], [-1.86, 1.47, 21.67], [-1.74, 3.97, 21.59], [-1.66, 2.65, 23.44], [-3.58, 3.59, 23.26], [-0.38, 6.1, 23.5], [0.2, 4.95, 25.12], [-1.7, 1.19, 24.86], [-1.79, 4.08, 25.0], [3.12, 3.88, 48.96], [-4.96, 3.55, 48.08], [-1.45, 1.05, 48.03], [-0.39, 6.1, 48.78], [-0.31, 2.71, 46.36], [-4.64, 7.79, 46.42], [-1.13, 5.22, 46.37], [-3.76, 5.15, 46.18], [-0.33, 6.45, 44.12], [-1.13, 1.42, 44.04], [-4.71, 3.91, 44.03], [-3.78, 8.88, 43.95], [-3.86, 5.17, 41.84], [-1.1, 5.18, 41.76], [-4.68, 7.67, 41.76], [-0.18, 2.57, 41.67], [-3.83, 8.93, 39.57], [-4.63, 3.9, 39.48], [-1.09, 1.36, 39.48], [-0.16, 6.32, 39.39], [-0.24, 2.61, 37.29], [-4.6, 7.65, 37.2], [-1.06, 5.11, 37.2], [-3.69, 5.04, 37.12], [-0.21, 6.37, 35.01], [-1.01, 1.34, 34.93], [-4.59, 3.83, 34.93], [-3.66, 8.8, 34.84], [-3.83, 5.04, 32.66], [-1.07, 5.12, 32.69], [-4.57, 7.57, 32.67], [-0.07, 2.53, 32.58], [-3.78, 8.89, 30.49], [-4.58, 3.75, 30.24], [-0.94, 1.35, 30.38], [0.0, 6.21, 30.38], [-0.47, 2.19, 27.92], [2.21, 2.31, 28.49], [-0.88, 4.84, 28.31], [-3.47, 5.04, 27.98]], "largest_force_eV_per_A": 0.037}, "notes_on_the_results": {"warnings": ["r²SCAN inverts InGaSb₂'s bands, at least with spin–orbit coupling, so its shifts are those of its p and s levels at Γ, which were told apart once beforehand. Its edges are less sure for that.", "The joined cell has rearranged, moving an atom of O in HfO₂ by 2.4 Å, and another search could end elsewhere.", "The crystals have begun to react or mix, and the values include that. These atoms have lost at least half of their shortest bonds to their own crystal, and are bonded to the other: 1 O of HfO₂ (from Hf to Ga)."]}, "run_times": ["structure search with the learned potential PET-MAD and D3 (139 atoms): 425 s on 16 vCPUs (AMD EPYC).", "r²SCAN+rVV10 potentials and edges of a bulk crystal in our DFT code, 2 runs (3 to 4 atoms): 4 to 7 s each on 16 vCPUs (AMD EPYC, Intel Xeon).", "HSE06 band edges of a bulk crystal in our DFT code, 2 runs (3 to 4 atoms): 6 to 8 s each on 16 vCPUs (AMD EPYC, Intel Xeon).", "r²SCAN+rVV10 relaxation of a slab in our DFT code, 3 runs (40 to 139 atoms): 38 to 967 s each on 16 vCPUs (AMD EPYC).", "r²SCAN+rVV10 single point of a slab in our DFT code, 3 runs (40 to 139 atoms): 36 to 499 s each on 16 vCPUs (AMD EPYC)."]}